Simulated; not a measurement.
{"formula": "Hf4Ir3Pd", "space_group": "Pm", "property": "Bader charges", "method": {"name": "r²SCAN, with Bader's analysis of the density", "program": "our DFT code", "known_error": "In our tests on over 100 crystals, our DFT code's and VASP's mean charges of an element differed by 0.01 e in the median, and by about 0.3 e at most, in perchlorates, where our DFT code's match a calculation with all the electrons."}, "notes": ["Sites are numbered by element in the order of the structure's list, and are given only where an element's atoms differ by 0.05 e or more.", "A Bader charge is not an oxidation state: in a salt it's usually smaller, and in an alloy it also counts how the atoms share the space.", "Our own script averages the atoms' charges, and gives any maximum of the density on a bond between two like atoms of a non-metal or metalloid to those atoms.", "Electrons between the atoms, as in an electride, count as an atom's unless the density has a maximum there.", "The values leave out spin–orbit coupling."], "structure": {"cell": {"a": 5.377, "b": 4.418, "c": 6.087, "beta": 90.13}, "sites": [["Hf", "1a", 0, 0, 0], ["Hf", "1a", 0.2214, 0, 0.4829], ["Hf", "1b", 0.5043, 0.5, 0.8409], ["Hf", "1b", 0.7165, 0.5, 0.3371], ["Ir", "1a", 0.5319, 0, 0.1133], ["Ir", "1a", 0.6933, 0, 0.6225], ["Ir", "1b", 0.1924, 0.5, 0.211], ["Pd", "1b", 0.0241, 0.5, 0.7105]], "relaxed_in": "r²SCAN", "starting_structure": "a guess, made by putting other elements into another crystal's structure, and relaxing or resizing it with learned potentials"}, "values": {"mean_charges_e": {"Hf": 1.74, "Ir": -1.88, "Pd": -1.29}, "charges_of_unlike_sites_e": {"Ir1": -1.83, "Ir2": -1.91, "Ir3": -1.92}, "mean_basin_volumes_Å3": {"Hf": 13.2, "Ir": 23.7, "Pd": 20.7}}, "ground_state": {"method": "r²SCAN", "program": "our DFT code", "energy_above_hull_meV_per_atom": 21, "magnetic_order": "none"}, "run_times": {"this_property": ["Our DFT code, r²SCAN single point with Bader charges (8 atoms, 576 k-points): 35 s on 16 vCPUs (AMD EPYC)."]}}